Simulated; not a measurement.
{"material": "P-4m2 InGaP₂(112) [zincblende (110)] on P2/c GdTaO₄(001)", "family": "junctions of semiconductors and insulators", "design": {"substrate": "GdTaO4", "film": "InGaP2", "fit": 1}, "method": "One abrupt interface between two stoichiometric slabs in vacuum, at 0 K, with the film strained to the substrate. Indices are on the axes of each space group's standard setting. Each crystal was relaxed beforehand in r²SCAN+rVV10 in VASP. The learned potential PET-MAD ranked its faces and endings, and with D3 chose the arrangement, and but for magnetic metals and some other magnets set the film's thinning and inner displacements and each slab's far face, which DFT holds as they are. r²SCAN+rVV10 in our DFT code (PAW, 480 eV, dipole correction) relaxed up to 6 Å on each side of the interface, and the same atoms of each slab alone, for up to three pairs of endings. The values are those of the pair with the highest work of separation less the cost of its two cuts, which is the potential's less what the bare slabs gain in DFT. Band edges are those of the unstrained bulk crystals in HSE06, plus any spin–orbit shift from r²SCAN in VASP, lined up by the atoms' potentials in each slab's middle, and followed to the interface along any field there.", "check_against_measurements": {"summary": "The valence offsets were compared with published measurements on 103 pairs, whatever face was measured, and the conduction offsets on 40, many of them derived from measured gaps. They were 0.91 and 0.93 eV off (root mean square). Half of the valence offsets were within 0.38 eV, but 19 missed by over 1 eV, and the worst by 3.9 eV. Sorted afterwards, those with a face that is said to be made neutral by a partly filled plane, or with a warning of a field, did no better than predicting no change, and those with a gap of over 6 eV were about 1.2 eV off. The work and the dipole are unchecked. About a fifth of the library was added after this comparison: most of its magnets, ordered alloys and semimetals, every crystal of over 24 atoms, and those with Pr, Nd or a noble gas.", "properties": {"valence offset": {"bar": "missed, with a mean error in a change of 0.92 eV, against a bar of 0.35 and 1.76 for predicting no change", "least_change_taken_as_resolved": "0.95 eV"}, "conduction offset": {"bar": "missed, with a mean error in a change of 0.70 eV, against a bar of 0.35 and 1.42 for predicting no change", "least_change_taken_as_resolved": "0.95 eV"}}}, "known_limit": "Where our DFT code holds a lanthanide's 4f shell in the core, it uses pslibrary's PAW files with an added f projector. That projector was set by agreement with VASP, so a repeat in VASP isn't wholly independent.", "warnings": ["The 4f electrons of Gd are held in the core, as for a trivalent atom, by pslibrary's PAW files with an added f projector that was set by agreement with VASP.", "InGaP₂ is a small ordered cell, which stands for a crystal whose mixed atoms are usually disordered. Its gap and band edges may differ from a random one's by a few tenths of an eV.", "Nothing tests how far the two crystals would react in time, or whether this interface could be grown. Other faces, endings or oxygen contents can give very different values."], "caution": "Some of these results are doubtful; see the notes after them.", "substrate": {"formula": "GdTaO4", "space_group": "P2/c", "lattice_lengths_A": [5.141, 5.462, 5.326], "face": "(001)", "cells_in_the_ending": 1, "outer_planes_before_relaxing": "O, O at 0.5 Å, GdTa at 1.3 Å, O at 2.1 Å (the cut goes through a plane of O₂, and leaves it partly filled, with O)", "on_the_relaxed_bare_face": "each element's outermost atom lies at a depth of 0.0 Å for O, 1.1 Å for Gd and 1.1 Å for Ta", "hse06_gap_eV": 5.6, "r2scan_rvv10_gap_without_spin_orbit_coupling_eV": 4.54, "spin_orbit_coupling_included": true, "bare_ionisation_energy_eV": 8.46, "bare_electron_affinity_eV": 2.85}, "film": {"formula": "InGaP2", "space_group": "P-4m2", "lattice_lengths_A": [3.985, 3.985, 5.709], "face": "(112)", "cells_in_the_ending": 1, "outer_planes_before_relaxing": "InGaP₂, InGaP₂ at 2.1 Å", "on_the_relaxed_bare_face": "each element's outermost atom lies at a depth of 0.0 Å for P, 0.7 Å for In and 0.8 Å for Ga", "note": "The lattice lengths are the unstrained crystal's, and the bare levels the strained film's.", "hse06_gap_eV": 1.78, "r2scan_rvv10_gap_without_spin_orbit_coupling_eV": 1.39, "spin_orbit_coupling_included": true, "bare_ionisation_energy_eV": 5.46, "bare_electron_affinity_eV": 3.68}, "fit": "2 cells of InGaP₂(112) on 3 of GdTaO₄(001), with [1-10] along [010], in 84.2 Å² and 214 atoms; the film is strained by −3.1% and −3.9% in the plane and +2.5% along its normal", "values": {"valence_offset_eV": 3.55, "conduction_offset_eV": -0.27, "work_of_separation_J_per_m2": 0.7, "shortest_distance_across_A": 1.93, "interface_dipole_eV": 0.55, "alignment": "straddling (type I), with the lower conduction edge in InGaP₂ and the higher valence edge in InGaP₂"}, "standard_errors": {}, "definitions": {"valence_offset_eV": "The film's valence edge less the substrate's.", "conduction_offset_eV": "The film's conduction edge less the substrate's.", "work_of_separation_J_per_m2": "The energy to part the interface into two relaxed slabs, with the film still strained.", "shortest_distance_across_A": "The shortest distance between an atom of the substrate and one of the film.", "interface_dipole_eV": "How far joining raises the film's levels against the substrate's, from where a common vacuum level puts them."}, "search": ["the learned potential PET-MAD, with D3's dispersion, relaxed 32 placings, and has a work of separation of 0.74 J/m² for this one", "GdTaO₄ ends, before relaxing and in one cell of its face, in O, O at 0.5 Å, GdTa at 1.3 Å, O at 2.1 Å (the cut goes through a plane of O₂, and leaves it partly filled, with O)", "InGaP₂ ends, before relaxing and in one cell of its face, in InGaP₂, InGaP₂ at 2.1 Å", "InGaP₂'s indices are on its ordered cell's axes, and its (112) is the (110) face of its parent zincblende", "the potential has no spin, and was given Y in place of Gd"], "other_endings": [], "bonding": "shortest distance across 1.93 Å (Ga–O, the film's atom first); contacts within 1.17 times their covalent radii and 0.7 Å of both atoms' shortest: Ga–O 2.4 per nm² at 1.93–2.07 Å, In–O 1.2 per nm² at 2.21 Å, P–Gd 3.6 per nm² at 2.88–2.95 Å", "structure": {"cell_A": [[0.0, 5.462, 0.0], [-15.423, 0.0, 0.0], [0.0, 0.0, 53.76]], "symbols": "O O Gd Ta O O O O Gd Ta O O O O Gd Ta O O O O Gd Ta O O O O Gd Ta O O O O Gd Ta O O O O Gd Ta O O O O Gd Ta O O O O Gd Ta O O O O Gd Ta O O O O Gd Ta O O O O Gd Ta O O O O Gd Ta O O O O Gd Ta O O O O Gd Ta O O O O Gd Ta O O O O Gd Ta O O O O Gd Ta O O O O Gd Ta O O O O Gd Ta O O O O Gd Ta O O P In Ga P P In Ga P P In Ga P P In Ga P P In Ga P P In Ga P P In Ga P P In Ga P P In Ga P P In Ga P P In Ga P P In Ga P P In Ga P P In Ga P P In Ga P P In Ga P P In Ga P P In Ga P P In Ga P P In Ga P P In Ga P P In Ga P", "substrate_atoms": 126, "positions_from_the_learned_potential_A": [[-10.03, 2.74, 6.58], [-6.91, 5.14, 6.76], [-8.4, 1.29, 7.67], [-5.8, 3.94, 7.62], [-9.62, 5.08, 8.37], [-7.12, 2.97, 8.71], [-9.79, 2.45, 9.18], [-7.19, 0.41, 9.44], [-8.59, 4.16, 10.26], [-6.0, 1.62, 10.27], [-9.99, 0.4, 11.06], [-7.35, 2.41, 11.48], [-10.11, 3.02, 11.68], [-7.5, 5.01, 12.11], [-8.89, 1.28, 12.89], [-6.32, 3.79, 12.89], [-10.28, 5.01, 13.67], [-7.65, 3.07, 14.17], [-5.29, 2.39, 14.26], [-7.81, 0.46, 14.75], [-9.2, 4.18, 15.53], [-6.63, 1.68, 15.53], [-5.45, 0.46, 16.32], [-7.96, 2.39, 16.81], [-5.6, 3.07, 16.9], [-8.12, 5.01, 17.4], [-9.51, 1.28, 18.18], [-6.94, 3.79, 18.18], [-5.76, 5.01, 18.96], [-8.31, 3.04, 19.45], [-5.94, 2.36, 19.51], [-8.45, 0.4, 20.04], [-9.8, 4.1, 20.85], [-7.31, 1.68, 20.8], [-6.21, 0.33, 21.64], [-8.62, 2.29, 22.03], [-6.1, 3.18, 22.03], [-8.78, 4.89, 22.84], [-10.04, 1.14, 23.43], [-6.96, 4.58, 23.2], [-6.5, 0.58, 24.13], [-6.37, 3.4, 24.57], [-4.89, 2.74, 6.58], [-1.77, 5.14, 6.76], [-3.26, 1.29, 7.67], [-0.66, 3.94, 7.62], [-4.47, 5.08, 8.37], [-1.98, 2.97, 8.71], [-4.65, 2.45, 9.18], [-2.05, 0.41, 9.44], [-3.45, 4.16, 10.26], [-0.86, 1.62, 10.27], [-4.85, 0.4, 11.06], [-2.21, 2.41, 11.48], [-4.97, 3.02, 11.68], [-2.36, 5.01, 12.11], [-3.75, 1.28, 12.89], [-1.18, 3.79, 12.89], [-5.14, 5.01, 13.67], [-2.51, 3.07, 14.17], [-0.15, 2.39, 14.26], [-2.67, 0.46, 14.75], [-4.06, 4.18, 15.53], [-1.49, 1.68, 15.53], [-0.31, 0.46, 16.32], [-2.82, 2.39, 16.81], [-0.46, 3.07, 16.9], [-2.98, 5.01, 17.4], [-4.37, 1.28, 18.18], [-1.8, 3.79, 18.18], [-0.62, 5.01, 18.96], [-3.14, 3.06, 19.4], [-0.76, 2.41, 19.62], [-3.26, 0.51, 20.01], [-4.62, 4.28, 20.72], [-2.13, 1.73, 20.84], [-1.02, 0.41, 21.69], [-3.39, 2.74, 21.91], [-0.95, 3.07, 22.29], [-3.65, 5.46, 22.67], [-4.82, 1.85, 23.53], [-2.24, 4.31, 23.21], [-1.06, 5.21, 24.23], [-3.2, 3.31, 24.45], [-15.17, 2.74, 6.58], [-12.05, 5.14, 6.76], [-13.54, 1.29, 7.67], [-10.94, 3.94, 7.62], [-14.76, 5.08, 8.37], [-12.26, 2.97, 8.71], [-14.93, 2.45, 9.18], [-12.33, 0.41, 9.44], [-13.73, 4.16, 10.26], [-11.14, 1.62, 10.27], [-15.13, 0.4, 11.06], [-12.49, 2.41, 11.48], [-15.25, 3.02, 11.68], [-12.64, 5.01, 12.11], [-14.03, 1.28, 12.89], [-11.46, 3.79, 12.89], [-15.42, 5.01, 13.67], [-12.79, 3.07, 14.17], [-10.44, 2.39, 14.26], [-12.95, 0.46, 14.75], [-14.34, 4.18, 15.53], [-11.77, 1.68, 15.53], [-10.59, 0.46, 16.32], [-13.1, 2.39, 16.81], [-10.74, 3.07, 16.9], [-13.26, 5.01, 17.4], [-14.65, 1.28, 18.18], [-12.08, 3.79, 18.18], [-10.9, 5.01, 18.96], [-13.4, 3.04, 19.44], [-11.04, 2.38, 19.67], [-13.57, 0.46, 20.04], [-14.93, 4.23, 20.79], [-12.39, 1.64, 20.88], [-11.26, 0.29, 21.69], [-13.7, 2.62, 21.98], [-11.29, 2.86, 22.39], [-13.79, 5.35, 22.65], [-15.19, 1.44, 23.48], [-12.61, 4.04, 23.34], [-11.3, 4.85, 24.34], [-13.81, 3.28, 24.55], [-1.12, 1.67, 47.18], [-14.48, 2.81, 46.46], [-10.71, 2.73, 46.41], [-12.51, 1.43, 46.98], [-10.74, 4.45, 44.86], [-1.02, 0.46, 44.92], [-12.59, 0.41, 44.83], [-14.44, 4.48, 44.64], [-12.63, 1.73, 42.84], [-10.61, 3.17, 42.71], [-14.5, 3.11, 42.7], [-0.92, 1.69, 42.67], [-14.54, 4.47, 40.78], [-12.54, 0.45, 40.68], [-0.98, 0.41, 40.68], [-10.54, 4.46, 40.58], [-1.02, 1.74, 38.72], [-14.44, 3.19, 38.63], [-10.59, 3.14, 38.62], [-12.44, 1.73, 38.53], [-10.64, 4.47, 36.67], [-0.92, 0.45, 36.57], [-12.49, 0.41, 36.56], [-14.34, 4.46, 36.47], [-12.54, 1.74, 34.61], [-10.53, 3.19, 34.52], [-14.4, 3.14, 34.51], [-0.82, 1.73, 34.42], [-14.44, 4.47, 32.55], [-12.43, 0.45, 32.46], [-0.88, 0.41, 32.45], [-2.72, 4.46, 32.36], [-0.91, 1.69, 30.47], [-14.39, 3.23, 30.38], [-10.45, 3.1, 30.46], [-12.36, 1.8, 30.36], [-10.55, 4.53, 28.6], [-0.8, 0.5, 28.2], [-12.36, 0.49, 28.41], [-14.19, 4.55, 28.26], [-12.45, 1.44, 26.29], [-2.87, 3.01, 26.58], [-14.13, 3.0, 26.5], [-0.69, 1.95, 26.18], [-8.83, 1.67, 47.18], [-6.77, 2.81, 46.46], [-2.99, 2.73, 46.41], [-4.8, 1.43, 46.98], [-3.02, 4.45, 44.86], [-8.73, 0.46, 44.92], [-4.87, 0.41, 44.83], [-6.73, 4.48, 44.64], [-4.92, 1.73, 42.84], [-2.9, 3.17, 42.71], [-6.79, 3.11, 42.7], [-8.63, 1.69, 42.67], [-6.83, 4.47, 40.78], [-4.82, 0.45, 40.68], [-8.69, 0.41, 40.68], [-2.82, 4.46, 40.58], [-8.74, 1.74, 38.72], [-6.73, 3.19, 38.63], [-2.88, 3.14, 38.62], [-4.73, 1.73, 38.53], [-2.93, 4.47, 36.67], [-8.63, 0.45, 36.57], [-4.78, 0.41, 36.56], [-6.63, 4.46, 36.47], [-4.83, 1.74, 34.61], [-2.82, 3.19, 34.52], [-6.68, 3.14, 34.51], [-8.53, 1.73, 34.42], [-6.73, 4.47, 32.55], [-4.72, 0.45, 32.46], [-8.59, 0.41, 32.45], [-10.44, 4.46, 32.36], [-8.62, 1.68, 30.46], [-6.68, 3.21, 30.38], [-2.75, 3.09, 30.42], [-4.66, 1.75, 30.33], [-2.8, 4.51, 28.55], [-8.54, 0.47, 28.2], [-4.72, 0.33, 28.43], [-6.58, 4.4, 28.18], [-4.71, 1.4, 26.42], [-10.62, 3.03, 26.66], [-6.56, 2.8, 26.36], [-8.62, 1.74, 26.01]], "relaxed_positions_A": [[-10.03, 2.74, 6.58], [-6.91, 5.14, 6.76], [-8.4, 1.29, 7.67], [-5.8, 3.94, 7.62], [-9.62, 5.08, 8.37], [-7.12, 2.97, 8.71], [-9.79, 2.45, 9.18], [-7.19, 0.41, 9.44], [-8.59, 4.16, 10.26], [-6.0, 1.62, 10.27], [-9.99, 0.4, 11.06], [-7.35, 2.41, 11.48], [-10.11, 3.02, 11.68], [-7.5, 5.01, 12.11], [-8.89, 1.28, 12.89], [-6.32, 3.79, 12.89], [-10.28, 5.01, 13.67], [-7.65, 3.07, 14.17], [-5.29, 2.39, 14.26], [-7.81, 0.46, 14.75], [-9.2, 4.18, 15.53], [-6.63, 1.68, 15.53], [-5.45, 0.46, 16.32], [-7.96, 2.39, 16.81], [-5.6, 3.07, 16.9], [-8.12, 5.01, 17.4], [-9.51, 1.28, 18.18], [-6.94, 3.79, 18.18], [-5.76, 5.01, 18.96], [-8.3, 3.04, 19.44], [-5.94, 2.37, 19.52], [-8.43, 0.39, 20.04], [-9.81, 4.09, 20.9], [-7.32, 1.69, 20.83], [-6.22, 0.35, 21.69], [-8.65, 2.26, 22.03], [-6.16, 3.18, 22.04], [-8.82, 4.84, 22.91], [-10.07, 1.13, 23.56], [-6.99, 4.59, 23.26], [-6.59, 0.62, 24.17], [-6.35, 3.44, 24.62], [-4.89, 2.74, 6.58], [-1.77, 5.14, 6.76], [-3.26, 1.29, 7.67], [-0.66, 3.94, 7.62], [-4.47, 5.08, 8.37], [-1.98, 2.97, 8.71], [-4.65, 2.45, 9.18], [-2.05, 0.41, 9.44], [-3.45, 4.16, 10.26], [-0.86, 1.62, 10.27], [-4.85, 0.4, 11.06], [-2.21, 2.41, 11.48], [-4.97, 3.02, 11.68], [-2.36, 5.01, 12.11], [-3.75, 1.28, 12.89], [-1.18, 3.79, 12.89], [-5.14, 5.01, 13.67], [-2.51, 3.07, 14.17], [-0.15, 2.39, 14.26], [-2.67, 0.46, 14.75], [-4.06, 4.18, 15.53], [-1.49, 1.68, 15.53], [-0.31, 0.46, 16.32], [-2.82, 2.39, 16.81], [-0.46, 3.07, 16.9], [-2.98, 5.01, 17.4], [-4.37, 1.28, 18.18], [-1.8, 3.79, 18.18], [-0.62, 5.01, 18.96], [-3.14, 3.07, 19.39], [-0.76, 2.41, 19.61], [-3.24, 0.51, 20.01], [-4.63, 4.27, 20.76], [-2.12, 1.73, 20.86], [-1.04, 0.41, 21.71], [-3.4, 2.7, 21.92], [-0.97, 3.06, 22.3], [-3.68, 5.41, 22.69], [-4.86, 1.84, 23.57], [-2.26, 4.28, 23.25], [-1.08, 5.18, 24.27], [-3.2, 3.27, 24.49], [-15.17, 2.74, 6.58], [-12.05, 5.14, 6.76], [-13.54, 1.29, 7.67], [-10.94, 3.94, 7.62], [-14.76, 5.08, 8.37], [-12.26, 2.97, 8.71], [-14.93, 2.45, 9.18], [-12.33, 0.41, 9.44], [-13.73, 4.16, 10.26], [-11.14, 1.62, 10.27], [-15.13, 0.4, 11.06], [-12.49, 2.41, 11.48], [-15.25, 3.02, 11.68], [-12.64, 5.01, 12.11], [-14.03, 1.28, 12.89], [-11.46, 3.79, 12.89], [-15.42, 5.01, 13.67], [-12.79, 3.07, 14.17], [-10.44, 2.39, 14.26], [-12.95, 0.46, 14.75], [-14.34, 4.18, 15.53], [-11.77, 1.68, 15.53], [-10.59, 0.46, 16.32], [-13.1, 2.39, 16.81], [-10.74, 3.07, 16.9], [-13.26, 5.01, 17.4], [-14.65, 1.28, 18.18], [-12.08, 3.79, 18.18], [-10.9, 5.01, 18.96], [-13.4, 3.06, 19.43], [-11.05, 2.37, 19.66], [-13.56, 0.47, 20.04], [-14.93, 4.23, 20.83], [-12.37, 1.63, 20.9], [-11.28, 0.28, 21.72], [-13.7, 2.6, 21.98], [-11.31, 2.85, 22.39], [-13.79, 5.32, 22.68], [-15.2, 1.43, 23.55], [-12.64, 4.0, 23.37], [-11.31, 4.73, 24.41], [-13.85, 3.27, 24.56], [-1.12, 1.69, 47.24], [-14.48, 2.83, 46.52], [-10.71, 2.74, 46.47], [-12.51, 1.45, 47.04], [-10.74, 4.47, 44.92], [-1.02, 0.48, 44.98], [-12.59, 0.42, 44.89], [-14.44, 4.49, 44.7], [-12.63, 1.75, 42.9], [-10.62, 3.19, 42.77], [-14.51, 3.13, 42.76], [-0.93, 1.7, 42.73], [-14.55, 4.49, 40.84], [-12.54, 0.47, 40.74], [-0.98, 0.43, 40.74], [-10.54, 4.48, 40.64], [-1.03, 1.76, 38.78], [-14.44, 3.2, 38.69], [-10.59, 3.16, 38.68], [-12.44, 1.75, 38.59], [-10.64, 4.49, 36.73], [-0.92, 0.47, 36.63], [-12.5, 0.43, 36.62], [-14.35, 4.48, 36.53], [-12.54, 1.76, 34.67], [-10.54, 3.2, 34.58], [-14.4, 3.16, 34.57], [-0.82, 1.75, 34.48], [-14.45, 4.49, 32.61], [-12.44, 0.47, 32.52], [-0.88, 0.43, 32.51], [-2.73, 4.48, 32.42], [-0.91, 1.71, 30.52], [-14.38, 3.25, 30.44], [-10.47, 3.12, 30.51], [-12.36, 1.81, 30.39], [-10.55, 4.53, 28.62], [-0.81, 0.49, 28.28], [-12.34, 0.51, 28.44], [-14.18, 4.56, 28.3], [-12.43, 1.45, 26.28], [-2.89, 2.97, 26.66], [-14.13, 2.98, 26.59], [-0.69, 1.92, 26.24], [-8.84, 1.69, 47.24], [-6.77, 2.83, 46.52], [-3.0, 2.74, 46.47], [-4.8, 1.45, 47.04], [-3.03, 4.47, 44.92], [-8.73, 0.48, 44.98], [-4.88, 0.42, 44.89], [-6.73, 4.49, 44.7], [-4.92, 1.75, 42.9], [-2.91, 3.19, 42.77], [-6.8, 3.13, 42.76], [-8.64, 1.7, 42.73], [-6.84, 4.49, 40.84], [-4.83, 0.47, 40.74], [-8.69, 0.43, 40.74], [-2.83, 4.48, 40.64], [-8.74, 1.76, 38.78], [-6.73, 3.2, 38.69], [-2.88, 3.16, 38.68], [-4.73, 1.75, 38.59], [-2.93, 4.49, 36.73], [-8.63, 0.47, 36.63], [-4.79, 0.43, 36.62], [-6.63, 4.48, 36.53], [-4.83, 1.76, 34.67], [-2.82, 3.2, 34.58], [-6.69, 3.16, 34.57], [-8.54, 1.75, 34.48], [-6.74, 4.49, 32.61], [-4.73, 0.47, 32.52], [-8.59, 0.43, 32.51], [-10.44, 4.48, 32.42], [-8.64, 1.7, 30.51], [-6.69, 3.23, 30.45], [-2.76, 3.11, 30.49], [-4.68, 1.77, 30.38], [-2.83, 4.51, 28.59], [-8.57, 0.52, 28.25], [-4.74, 0.34, 28.5], [-6.61, 4.42, 28.23], [-4.74, 1.37, 26.44], [-10.64, 3.15, 26.6], [-6.56, 2.83, 26.43], [-8.63, 1.79, 26.05]], "largest_force_eV_per_A": 0.063}, "notes_on_the_results": {"warnings": ["GdTaO₄'s bare levels, and so the dipole, are those of its partly filled plane, and may be far from a real surface's. So may the line-up, where the crystals hardly bond.", "The joined cell has rearranged, moving an atom of O in GdTaO₄ by 2.6 Å, and another search could end elsewhere."]}, "run_times": ["structure search with the learned potential PET-MAD and D3 (214 atoms): 619 s on 16 vCPUs (AMD EPYC).", "r²SCAN+rVV10 potentials and edges of a bulk crystal in our DFT code (12 atoms): 5 s on 16 vCPUs (AMD EPYC).", "HSE06 band edges of a bulk crystal in our DFT code (12 atoms): 31 s on 16 vCPUs (AMD EPYC).", "r²SCAN+rVV10 potentials and edges of a bulk crystal in our DFT code (4 atoms): 5 s on 16 vCPUs (AMD EPYC).", "HSE06 band edges of a bulk crystal in our DFT code (4 atoms): 8 s on 16 vCPUs (AMD EPYC).", "r²SCAN+rVV10 relaxation of a slab in our DFT code, 3 runs (126 to 214 atoms): 1,108 to 4,449 s each on 16 vCPUs (AMD EPYC, Intel Xeon).", "r²SCAN+rVV10 single point of a slab in our DFT code, 2 runs (126 to 214 atoms): 339 to 920 s each on 16 vCPUs (AMD EPYC, Intel Xeon).", "r²SCAN+rVV10 relaxation of a slab in our DFT code (88 atoms): 386 s on 16 vCPUs (Intel Xeon).", "r²SCAN+rVV10 single point of a slab in our DFT code (88 atoms): 184 s on 16 vCPUs (Intel Xeon)."]}